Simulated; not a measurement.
{"subject": "a clean grain boundary", "material": "CoSi2 (fluorite)", "boundary": "Σ3 (110)/(114)[1-10] asymmetric tilt boundary", "method": "Plane-wave PAW DFT in our DFT code, at 0 K, without vibrations or spin–orbit coupling. The cell is a periodic bicrystal of 135 atoms, with two equivalent boundaries about 14 Å apart. r²SCAN relaxed its atoms (to 0.01 eV/Å, from a shaken start in place of the program's test for saddles) and its third vector, with the other two held at r²SCAN's bulk lattice. The boundary's energy is the bicrystal's excess over the perfect crystal, on the same k-points in the plane. The work of separation is the energy to part one boundary into two faces in 2 times its repeat, so it has no plastic work and no larger reconstruction. The faces are as the cut leaves them, and may keep part of the boundary. They may also be rough, or rebuild within that repeat as they relax. r²SCAN relaxed the faces on a coarser mesh, and their energy is on one as fine as the bicrystal's. The values in PBEsol and RPBE are single points on r²SCAN's structures, scaled evenly to each method's own bulk volume. The bicrystal's mesh has 64 k-points, a Gaussian smearing of 0.15 eV is extrapolated to none, and the smooth cutoff's middle is 510 eV in r²SCAN, 450 eV in PBEsol and 450 eV in RPBE. The search for lower electronic states was on for these energies.", "search": "Potentials only proposed the structures. 3,624 trials, many with annealing, varied the grains' slide and the boundary's number of atoms, in one coincidence cell alone, at the crystal's own composition. Most ran on the learned potential NEP89, and the learned potential PET-MAD ranked the best. The first two searches, which were independent, did not end on the same energy. r²SCAN relaxed 3 candidates, and this is the lowest that ended soundly, or the simplest within 0.003 J/m² plus 0.7% of it. The cut is the weakest that the potential found in 749 trials, in the boundary's own repeat and a larger one. It tried flat and wavy cuts, and others from annealing which side each atom goes to, on a fitted count of broken bonds.", "lab_check": "Our energies of conducting compounds' boundaries have no lab check, as we found no usable measurement.", "our_tests": "These are of samples from all our crystals. Of 62 boundaries searched again, about three times as long and from other seeds, 4 fell by 3 to 5% in energy and no other by over 1%. In 30, grains 1.7 times as thick changed the energy by 1.3% on average (at most 6.5%), and the excess volume by 0.03 Å (10% of its mean). Relaxing 13 again, with no symmetry and the program's own tolerances and test for saddles, left 12 within 0.5%, while one grain of the other transformed. On six, VASP's r²SCAN was within 3% of our DFT code's in the work of separation, and in the energy within 4%, or 0.003 J/m² for a twin of 0.02.", "doubts": ["Its work of separation is an upper bound, as a larger repeat or a further search may find a weaker cut.", "Some of these results are doubtful; see the notes after them."], "geometry": {"disorientation_deg": 60, "lower_grain's_directions": {"x": "[1-10]", "y": "[00-1]"}, "r²SCAN_lattice_constants_A": [5.316, 5.316, 5.316], "in_series": ["the misorientation of the (111) twin, on other planes through [1-10], at 35.3° (the plane's inclination to (111))"]}, "boundary_energy_J_m2": {"r²SCAN": 1.163, "PBEsol": 1.067, "RPBE": 0.948}, "work_of_separation_J_m2": {"r²SCAN": 2.95, "PBEsol": 3.19, "RPBE": 2.35}, "agreement": "The methods agree on the sign of the boundary's energy, and span 18% of r²SCAN's value. The methods agree on the sign of the work of separation, and span 28% of r²SCAN's value.", "r²SCAN_plain_faces": {"about": "r²SCAN relaxed the perfect crystal's slab, 14 Å thick or more and in its smallest repeat, at the flat cut on this plane that the potential found weakest. Where the grains' planes differ, it's the mean of their two slabs. The work to those faces is the work of that cleaving less the boundary's energy.", "work_of_cleaving_the_perfect_crystal_J_m2": 4.29, "work_of_separation_to_those_faces_J_m2": 3.13}, "r²SCAN_form": {"about": "A bond joins unlike atoms within 2.88 Å, so any between like atoms go uncounted. An atom is disturbed if its nearest shells, of twelve or more atoms, lie, as a root mean square, over a tenth of the shortest bond from their places in either grain. A hole's radius is the distance from its middle to the nearest nucleus. Counts are for one boundary.", "excess_volume_A3_per_A2": 0.19, "repeat_in_coincidence_cells": 1, "repeat's_area_A2": 59.9, "the_boundary's_plane_is": "no mirror or glide plane", "disturbed_atoms_per_nm2": 50.1, "net_bonds_missing_per_nm2": 6.7, "bonds_cut_in_separation_per_nm2": 20.9, "shortest_distances_A": {"bicrystal": {"Co–Co": 2.48, "Co–Si": 2.11, "Si–Si": 2.42}, "bulk": {"Co–Co": 3.76, "Co–Si": 2.3, "Si–Si": 2.66}}, "roomiest_hole's_radius_A": {"bicrystal": 2.34, "bulk": 2.3}}, "r²SCAN_sites": {"about": "The 12 most disturbed of the boundary's unlike sites, and then the bulk's.", "columns": ["element", "height_over_the_boundary_A", "in_each_repeat", "bonds", "shortest_bond_A", "mean_bond_A", "voronoi_volume_A3", "bader_charge_e"], "rows": [["Co", -0.28, 1, 7, 2.3, 2.39, 10.5, -0.43], ["Si", -0.4, 1, 2, 2.11, 2.12, 15.1, 0.44], ["Co", -0.33, 1, 7, 2.14, 2.3, 10.4, -0.97], ["Si", 0.4, 1, 7, 2.32, 2.44, 12.9, 0.44], ["Si", -0.29, 1, 5, 2.2, 2.28, 12.5, 0.52], ["Si", 1.51, 1, 3, 2.13, 2.18, 14.7, 0.61], ["Si", 0.02, 1, 2, 2.27, 2.27, 14.2, 0.16], ["Co", 0.32, 1, 8, 2.23, 2.39, 11.6, -0.82], ["Si", -0.4, 1, 3, 2.26, 2.26, 13.9, 0.47], ["Co", 1.23, 1, 8, 2.12, 2.3, 10.6, -1.09], ["Co", 1.87, 1, 7, 2.27, 2.33, 10.9, -0.79], ["Si", -2.07, 1, 3, 2.27, 2.28, 14.6, 0.5], ["Co", "bulk", null, 8, 2.3, 2.3, 10.6, -1.16], ["Si", "bulk", null, 4, 2.3, 2.3, 13.5, 0.58]]}, "r²SCAN_other_forms": [{"repeat_in_coincidence_cells": 1, "boundary_energy_J_m2": 1.207, "excess_volume_A3_per_A2": 0.2}, {"repeat_in_coincidence_cells": 1, "boundary_energy_J_m2": 1.256, "excess_volume_A3_per_A2": 0.12}], "r²SCAN_structure": {"about": "The relaxed bicrystal, in Cartesian Å. One boundary lies at z = 14.28, and the other at about 1.", "cell": [[3.759, 0.0, 0.0], [0.0, 15.947, 0.0], [-1.879, 4.976, 28.564]], "atoms": ["Si 0.94 5.35 0.32", "Co 2.82 1.70 0.40", "Si 0.94 14.01 0.42", "Si 2.82 12.15 0.70", "Co 2.82 4.17 1.00", "Si 0.94 2.74 1.01", "Co 2.82 6.65 1.06", "Si 0.94 10.42 1.12", "Si 0.94 7.90 1.12", "Si 2.82 16.02 2.43", "Co 0.94 14.63 2.67", "Si 2.82 2.58 2.74", "Si 2.82 13.37 2.79", "Co 0.94 3.97 2.83", "Co 0.94 9.30 2.91", "Si 2.82 10.61 2.92", "Si 2.82 7.93 2.97", "Si 2.82 5.34 2.98", "Si 0.94 15.92 4.55", "Co 2.82 1.29 4.57", "Si 0.94 13.36 4.60", "Co 2.82 12.00 4.66", "Si 0.94 2.62 4.67", "Si 0.94 5.28 4.75", "Si 0.94 10.68 4.77", "Si 0.94 7.95 4.79", "Co 2.82 6.63 4.81", "Si 2.82 15.96 6.51", "Si 2.82 13.35 6.53", "Si 2.82 2.57 6.54", "Co 0.94 14.66 6.54", "Co 0.94 3.88 6.57", "Si 2.82 10.69 6.58", "Si 2.82 5.21 6.60", "Co 0.94 9.35 6.60", "Si 2.82 8.03 6.61", "Si 0.94 7.92 8.39", "Co 2.82 6.60 8.41", "Si 0.94 10.74 8.41", "Si 0.94 5.25 8.43", "Co 2.82 12.06 8.43", "Co 2.82 17.23 8.47", "Si 0.94 13.38 8.47", "Si 0.94 2.60 8.47", "Si 0.94 15.93 8.49", "Co 0.94 9.32 10.19", "Si 2.82 8.00 10.22", "Si 2.82 5.26 10.24", "Si 2.82 10.67 10.26", "Si 2.82 13.32 10.34", "Co 0.94 3.94 10.34", "Si 2.82 2.58 10.40", "Co 0.94 14.65 10.44", "Si 2.82 15.97 10.46", "Si 0.94 10.61 12.02", "Si 0.94 8.02 12.04", "Si 0.94 5.34 12.09", "Co 2.82 6.65 12.10", "Co 2.82 11.98 12.17", "Si 0.94 2.58 12.21", "Si 0.94 13.36 12.26", "Co 2.82 17.26 12.34", "Si 0.94 15.87 12.58", "Si 2.82 8.05 13.88", "Si 2.82 5.52 13.88", "Co 0.94 9.30 13.95", "Si 2.82 13.21 14.00", "Co 0.94 11.78 14.00", "Si 0.94 3.79 14.31", "Si -0.94 17.88 14.58", "Co 0.94 14.25 14.60", "Si -0.94 10.59 14.68", "Si 0.94 16.32 15.46", "Co -0.94 4.17 15.52", "Si 0.94 8.21 15.79", "Si -0.94 14.56 16.07", "Co 0.94 10.46 16.15", "Si -0.94 6.40 16.25", "Si 0.94 12.74 16.56", "Co -0.94 16.74 16.67", "Si 0.94 4.62 16.85", "Si -0.94 10.89 17.41", "Co 0.94 6.86 17.43", "Si -0.94 18.88 17.47", "Co -0.94 13.15 17.86", "Si 0.94 17.12 17.98", "Si 0.94 9.17 18.09", "Si -0.94 15.36 18.56", "Co 0.94 3.36 18.71", "Si -0.94 7.35 18.75", "Si 0.94 13.56 19.17", "Co -0.94 9.57 19.32", "Si 0.94 5.58 19.35", "Si -0.94 11.83 19.81", "Co 0.94 15.77 19.82", "Si -0.94 3.83 19.94", "Si 0.94 17.96 20.55", "Si 0.94 10.00 20.57", "Co -0.94 6.03 20.60", "Co 0.94 12.24 21.08", "Si -0.94 16.22 21.09", "Si -0.94 8.25 21.22", "Si 0.94 14.45 21.71", "Co -0.94 18.43 21.78", "Si 0.94 6.47 21.86", "Si -0.94 12.67 22.35", "Si -0.94 4.70 22.48", "Co 0.94 8.68 22.49", "Co -0.94 14.89 22.97", "Si 0.94 10.92 22.99", "Si 0.94 18.91 23.02", "Si -0.94 17.10 23.63", "Co 0.94 5.15 23.74", "Si -0.94 9.10 23.76", "Si 0.94 15.34 24.21", "Co -0.94 11.36 24.25", "Si 0.94 7.37 24.40", "Si -0.94 13.58 24.82", "Co 0.94 17.56 24.85", "Si -0.94 5.56 25.00", "Si 0.94 11.75 25.48", "Si 0.94 19.75 25.59", "Co -0.94 7.77 25.71", "Si -0.94 17.99 26.09", "Co 0.94 14.06 26.14", "Si -0.94 10.03 26.15", "Si 0.94 16.30 26.71", "Co -0.94 20.13 26.90", "Si 0.94 8.18 27.01", "Si -0.94 14.53 27.31", "Co 0.94 10.47 27.42", "Si -0.94 6.36 27.50", "Si 0.94 12.71 27.78", "Co -0.94 16.76 28.05", "Si 0.94 20.55 28.11"]}, "notes_on_the_results": {"doubts": ["So one of another composition may be lower.", "Few or none of the search's random starts led straight to this form, so a lower one may well exist.", "The grains are distorted even in their middles (an atom's neighbours lie up to 0.14 Å from their places), so the two boundaries interact. ", "Its other forms may differ from it only in their grains' thickness.", "In r²SCAN, PBEsol and RPBE the cleaved cell is spin-polarised."]}, "run_times": ["search for the boundary's low forms, on the learned potential NEP89 (in LAMMPS) and the learned potential PET-MAD, 4 runs: 1,414 to 1,834 s each on 16 vCPUs (AMD EPYC).", "r²SCAN relaxation of the bulk, in our DFT code (3 atoms): 19 s on 16 vCPUs (AMD EPYC).", "r²SCAN relaxation of one form of the boundary, with single points of it and of the perfect crystal, in our DFT code, 3 runs (135 atoms): 273 to 642 s each on 32 vCPUs (AMD EPYC, Intel Xeon).", "r²SCAN single points of the bicrystal and the perfect crystal, in our DFT code, 3 runs (135 atoms): 2,381 to 3,629 s each on 32 vCPUs (AMD EPYC).", "search for the weakest cut, on the learned potential PET-MAD, 2 runs (135 to 270 atoms): 189 to 334 s each on 16 vCPUs (AMD EPYC).", "r²SCAN relaxation and single point of the cleaved cell, in our DFT code, 2 runs (135 atoms): 1,022 to 2,529 s each on 32 vCPUs (AMD EPYC).", "search for the weakest cut, by annealing on broken bonds and then on the learned potential PET-MAD, 2 runs (135 to 270 atoms): 347 to 655 s each on 16 vCPUs (AMD EPYC).", "r²SCAN relaxation and single point of the cleaved cell, in our DFT code, 3 runs (24 to 270 atoms): 19 to 461 s each on one H100.", "PBEsol relaxation of the bulk, in our DFT code (3 atoms): 15 s on 16 vCPUs (AMD EPYC).", "PBEsol single points of the bicrystal and the perfect crystal, in our DFT code (135 atoms): 679 s on 32 vCPUs (AMD EPYC).", "PBEsol single point of the cleaved cell, in our DFT code (270 atoms): 76 s on one H100.", "RPBE relaxation of the bulk, in our DFT code (3 atoms): 15 s on 16 vCPUs (AMD EPYC).", "RPBE single points of the bicrystal and the perfect crystal, in our DFT code (135 atoms): 810 s on 32 vCPUs (AMD EPYC).", "RPBE single point of the cleaved cell, in our DFT code (270 atoms): 107 s on one H100.", "search for the perfect crystal's weakest flat cut, on the learned potential PET-MAD (24 atoms): 46 s on 8 vCPUs (AMD EPYC)."]}